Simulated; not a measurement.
{"property": "local vibrational modes of a defect", "host": "silicon", "formula": "Si", "defect": "B on a site of Si paired with Se on a site of Si", "symbol": "B_Si–Se_Si", "charge": "+1", "space_group_of_the_host": "Fd-3m", "series": ["Local modes of B on a site of Si paired with another defect, in silicon", "Local modes of B_Si–Se_Si in silicon, by charge", "Local modes of B_Si–Se_Si(+1) across hosts"], "method": "Every value is calculated by DFT, and not measured, in the plane-wave PAW program VASP 6.6.1, and is in the meta-GGA r²SCAN unless it's under another method's name. The cell has 216 sites, on the lattice of r²SCAN in our DFT code, with one mean-value k-point, a cutoff of 500 eV and the PAW files B_GW, Se_GW and Si. Its charge has a uniform background, and its forces no correction for that. Each run began with a rough one in PBEsol, from neutral atoms, whose mismatch in charge can set off a BRMIX warning there. The form and spin that it starts from were the lowest at this charge in HSE06, in a search of many sites, shapes and spins in our DFT code, on an earlier build, in which this charge is stable for some Fermi levels. That leaves out states whose carrier spreads into the host's bands. Such a search misses a lower form in about 4% of cases. r²SCAN relaxed that start, and moved the light atom (B#1) by ±0.02 Å along three axes. The other force constants began as the perfect supercell's in r²SCAN, with guessed springs for new bonds. Those that a local mode needs were then calculated, by further moves along it, until at least 95% of it lay along calculated moves. That analysis is by our own code. To compare methods, r²SCAN, the screened hybrid HSE06 and the GGAs PBEsol and RPBE were each set to relax the defect in a cell of 64 sites with one k-point, and to move it there along the highest of those modes, up to three (only the highest of a degenerate set), allowing for a small change in their shape. All keep that one lattice. Each method's own would change its values. There is no dispersion term, spin–orbit coupling, temperature or zero-point expansion of the lattice.", "lab_check": "For modes of heavier atoms, r²SCAN passed a check against 45 measured lines in semiconductors, with none in an oxide. It found no mode for one. Its harmonic values of the rest were 2.0% off on average and 9% at worst, and its changes between defects in one host were 8% off, with the right sign in 269 of the 270 that were over 3%. HSE06 was about 2% off, and PBEsol and RPBE 3 to 4% too low. Over both H and heavier atoms, 45 isotope shifts were 4.6% off. Most of the measured lines were read in abstracts, reviews and tables, and no mode in a gap of the host's bands was among them.", "known_error": "In four defects in silicon, a 2×2×2 k-mesh changed the local modes in this cell by at most 1.3%. But it changed the two of H beside Pt by 6% and 25%, and H beside Ag didn't converge on it, so a defect with a deep level and a soft bond can be much further off. Harder PAW files at 950 eV changed 115 defects' modes by 0.5% on average and 7% at most. Moving every atom changed three defects' by at most 0.2%. A mode near a band's edge can count as local in one cell and not in another, and one can be missed if it's weakly localised, above all in a gap, or if it lies mostly on a displaced neighbour. Under 1,000 cm⁻¹ HSE06's values, which come from its forces, are now and then rough. ", "definitions": "A local mode here lies outside the perfect crystal's phonon bands (over 1% above their top, or in a gap and 2.5% clear of them), and has at least 30% of its kinetic energy on the light atoms and their neighbours. The defect's other atoms may have modes of their own, which are given apart, and only where they were calculated and lie over 2% above the bands. The point group is that of the atoms within about 3 Å of the defect, to 0.05 Å. Modes that it makes degenerate are given as one, at their mean, since the cell's shape and its k-points can split them, and can lower the point group too. Wavenumbers are harmonic unless they're called anharmonic, and are for each element's commonest isotope. Whether a mode shows in infrared absorption or Raman scattering isn't calculated. A light atom's force constants and own wavenumbers are with every other atom held, along its three principal axes, and aren't lines of a spectrum. Its quartiles are those of the wavenumbers among which its kinetic energy along that axis is shared once all atoms move. Inside the host's bands these are rough, since they rest mostly on the perfect crystal's force constants, and are no sharp lines. A small v is a vacancy.", "notes": ["HSE06 has no values, as by our test it relaxed to another structure, or put the unpaired electrons elsewhere.", "PBEsol has no values, as by our test it relaxed to another structure, or put the unpaired electrons elsewhere.", "RPBE has no values, as by our test it relaxed to another structure, or put the unpaired electrons elsewhere."], "structure_in_r²SCAN": {"shape": "One B lies 0.31 Å from a 4-fold site of Si, with 3 Si at 2.07 Å and 1 Se at 2.57 Å. One Se lies on a 4-fold site of Si, with 3 Si at 2.48 Å and 1 B at 2.57 Å. Those two atoms are 2.57 Å apart.", "point_group": "C3v", "atoms_Å": {"B#1": "0.000 0.000 0.000", "Si#2": "-1.078 -1.398 1.075", "Si#3": "-1.080 1.076 -1.396", "Si#4": "1.394 1.079 1.081", "Se#5": "1.486 -1.480 -1.486"}, "largest_force_left_eV/Å": 0.008}, "electrons_in_r²SCAN": {"net_spin_μB": 0, "least_gap_within_one_spin_at_the_k_point_eV": 0.79, "energies_of_other_net_spins_above_it_unrelaxed_with_64_sites_eV": {"2 μB": 0.92}}, "top_of_the_host's_phonon_bands_in_r²SCAN": "519 cm⁻¹, from the force constants of a perfect cell of 216 sites.", "local_modes": [{"r²SCAN_wavenumber_cm⁻¹": 663, "degeneracy": 2, "split_in_this_cell_into_cm⁻¹": [665, 661], "lies": "28% above the host's phonon bands", "shares_of_its_kinetic_energy": {"B#1": 0.79, "Si#2": 0.07, "Si#3": 0.07, "Si#4": 0.07}, "isotopes_in_r²SCAN": [{"change": "¹⁰B in place of ¹¹B at B#1", "wavenumber_cm⁻¹": 689, "shift_cm⁻¹": 25.7}]}], "light_atoms_in_r²SCAN": [{"atom": "B#1", "neighbours_Å": {"Si#2": 2.067, "Si#3": 2.067, "Si#4": 2.068, "Se#5": 2.57}, "principal_axes": [{"axis": "0.71 0.00 0.71", "force_constant_eV/Å²": 14.9, "own_wavenumber_cm⁻¹": 606, "quartiles_cm⁻¹": [670, 670, 670]}, {"axis": "-0.41 -0.82 0.40", "force_constant_eV/Å²": 14.7, "own_wavenumber_cm⁻¹": 602, "quartiles_cm⁻¹": [660, 660, 660]}, {"axis": "-0.58 0.57 0.58", "force_constant_eV/Å²": 2.8, "own_wavenumber_cm⁻¹": 263, "quartiles_cm⁻¹": [150, 240, 340]}]}], "bonds_by_method_with_64_sites_Å": {"mean from B#1 to Si#2, Si#3 and Si#4": {"r²SCAN": 2.068, "r²SCAN on a shifted 2×2×2 k-mesh": 2.074}}, "host_crystal": {"primitive_cell_Å": ["0.0000 2.7221 -2.7221", "-2.7221 -2.7221 0.0000", "0.0000 2.7221 2.7221"], "supercell_matrices": {"216 sites": [[-3, -6, -3], [-3, 0, 3], [-3, 0, -3]], "64 sites": [[-2, -4, -2], [-2, 0, 2], [-2, 0, -2]]}}, "run_times": ["r²SCAN relaxation, force constants and local modes, in VASP, in the main cell (216 atoms): 3,009 s on 32 vCPUs (AMD EPYC).", "r²SCAN relaxation and displacements, in VASP, in the small cell (64 atoms): 503 s on 16 vCPUs (AMD EPYC).", "HSE06 relaxation and displacements, in VASP, in the small cell (64 atoms): 484 s on 16 vCPUs (AMD EPYC).", "PBEsol relaxation and displacements, in VASP, in the small cell (64 atoms): 107 s on 16 vCPUs (AMD EPYC).", "RPBE relaxation and displacements, in VASP, in the small cell (64 atoms): 118 s on 16 vCPUs (AMD EPYC).", "r²SCAN relaxation and displacements, in VASP, in the small cell, on a 2×2×2 k-mesh (64 atoms): 937 s on 16 vCPUs (AMD EPYC).", "r²SCAN single point at another spin, in VASP, in the small cell (64 atoms): 50 s on 16 vCPUs (AMD EPYC)."]}